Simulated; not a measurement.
{"series": "XPS lines: Impurities in place of O at interface 1, in a stack of monoclinic HfO₂(001) between TaN(001) electrodes, by the element", "what_changes": "the element. The atom with the hole differs too, as each member says", "about": "These values are gathered from the members' own records, and the series may have further members that aren't given here. A pair of members is compared in the methods that have both. The methods disagree on it if two put it in opposite orders, each by more than any stated margin, and it's otherwise too close to tell if one is within that margin. Signs are counted likewise. A percentage is null where the mean size is within the margin. Agreement between methods doesn't show that they're right.", "quantities": [{"quantity": "the change that the defect makes in an atom's Hf 4f binding energy, in eV", "methods_and_checks": ["XPS binding energies by ΔSCF in VASP 6.6.1, with plane waves to 420 eV and PAW potentials, in the meta-GGA r²SCAN, the meta-GGA LAK and the GGA PBEsol, each self-consistent. A binding energy is the total energy with one core electron taken from one atom, less the ground state's, with the atoms held. The valence electrons relax about the hole. The hole is spherical and has no spin, and the other core electrons are frozen, so there are no multiplets, spin–orbit splittings, satellites or widths. The structures were relaxed beforehand in our DFT code's r²SCAN. The runs have the one k-point (¼, ¼, 0), 0.2 eV of Gaussian smearing and no spin. The electron goes to the Fermi level, so the cell stays neutral. The hole's periodic images are removed by this study's own model of a Gaussian charge between grounded plates, with the oxide's calculated optical permittivity. The metal's electrons screen the hole, partly on its own atom, whose gain is counted in the bands within about 1 eV of the Fermi level. Holes are made only in the metal and within about 5.5 Å of it, since in so small a cell a further one and its images can pull the oxide's conduction band down to the Fermi level. The defect has the lowest form that a search found near its site, from starts that were built by rule or proposed by learned potentials. It's named as it was built, and its bonds show what it became. Only a few of the added and near atoms have a hole. Most near ones were picked for a bond to an added atom or for the largest change of their potential in our DFT code, so they aren't typical. The Fermi level sets its charge. Its own images are removed by that model too, with the static permittivity and a charge that is fitted to the far atoms' levels. Each binding energy is calculated as a difference from the same line in a gas. A shift uses no measured value. Against measurements, this study's HSE06 values (r²SCAN's at metals) were off on average by 0.32 eV (28.4%) in 55 shifts of atoms at interfaces or defects (with the right sign in 50 of the 51 of 0.3 eV or more), 0.33 eV (12.1%) in 16 shifts between layers (with the right sign in 16 of the 16 of 0.3 eV or more) and 0.42 eV (42% of a typical shift of 1 eV) in 38 lines counted from another element's or from a metal's Fermi level. Our marks are 25% with nine right signs in ten for each of the first two groups, and 0.5 eV for the third. By those, the first misses. Without GeO₂'s values, whose miss led us to change Ge's PAW file, the first group was 0.29 eV (26.6%) off, and the first misses. 49 more measured values have no calculated one. A measured peak's assignment to a bonding is itself often inferred, and some were measured on another shell, as Ga's and Ge's 3d. As a test of the frozen core, HSE06's shifts between gas molecules were set against all-electron ΔSCF in PySCF: Hf 4f was, on average over 3 shifts, 0.29 eV (21%) too large. Each value is one atom's, in one small model, and atoms of one bonding differ by a few tenths of an eV in a glass. The core is frozen but for the hole."], "members": [{"member": "C in place of O (built at O132), 2.2 Å into the monoclinic HfO₂(001) from the electrode's outer plane at interface 1: Hf142, bonded to the added C, with bonds to four O and one C", "note": "In r²SCAN, LAK and PBEsol the hole on Hf142 with the defect takes much of an electron from the metal, so its line is a well-screened state's, up to about 1 eV under the poorly screened one. In r²SCAN, LAK and PBEsol the hole on Hf142 in the clean stack takes much of an electron from the metal, so its line is a well-screened state's, up to about 1 eV under the poorly screened one.", "r²SCAN": -0.55, "LAK": -0.52, "PBEsol": -0.52}, {"member": "Cl in place of O (built at O132), 2.2 Å into the monoclinic HfO₂(001) from the electrode's outer plane at interface 1: Hf147, bonded to the added Cl, with bonds to five O and one Cl", "note": "In r²SCAN, LAK and PBEsol the hole on Hf147 with the defect takes much of an electron from the metal, so its line is a well-screened state's, up to about 1 eV under the poorly screened one. In r²SCAN, LAK and PBEsol the hole on Hf147 in the clean stack takes much of an electron from the metal, so its line is a well-screened state's, up to about 1 eV under the poorly screened one.", "r²SCAN": -0.07, "LAK": -0.08, "PBEsol": -0.04}], "agreement": {"margin": 0.1, "all methods": {"on_each_member's_sign": {"agree": 1, "disagree": 0, "too_close_to_tell": 1}, "on_each_pair's_order": {"agree": 1, "disagree": 0}}, "LAK against r²SCAN": {"on_each_member's_sign": {"agree": 1, "disagree": 0, "too_close_to_tell": 1}, "on_each_pair's_order": {"agree": 1, "disagree": 0}, "mean_difference": 0.01, "mean_absolute_difference_as_percent_of_the_mean_size": 6.5, "mean_absolute_difference_in_changes_between_members_as_percent_of_their_mean_size": 8.3}, "PBEsol against r²SCAN": {"on_each_member's_sign": {"agree": 1, "disagree": 0, "too_close_to_tell": 1}, "on_each_pair's_order": {"agree": 1, "disagree": 0}, "mean_difference": 0.03, "mean_absolute_difference_as_percent_of_the_mean_size": 9.7, "mean_absolute_difference_in_changes_between_members_as_percent_of_their_mean_size": 0.0}}}, {"quantity": "the change that the defect makes in an atom's Ta 4f binding energy, in eV", "methods_and_checks": ["XPS binding energies by ΔSCF in VASP 6.6.1, with plane waves to 420 eV and PAW potentials, in the meta-GGA r²SCAN, the meta-GGA LAK and the GGA PBEsol, each self-consistent. A binding energy is the total energy with one core electron taken from one atom, less the ground state's, with the atoms held. The valence electrons relax about the hole. The hole is spherical and has no spin, and the other core electrons are frozen, so there are no multiplets, spin–orbit splittings, satellites or widths. The structures were relaxed beforehand in our DFT code's r²SCAN. The runs have the one k-point (¼, ¼, 0), 0.2 eV of Gaussian smearing and no spin. The electron goes to the Fermi level, so the cell stays neutral. The hole's periodic images are removed by this study's own model of a Gaussian charge between grounded plates, with the oxide's calculated optical permittivity. The metal's electrons screen the hole, partly on its own atom, whose gain is counted in the bands within about 1 eV of the Fermi level. Holes are made only in the metal and within about 5.5 Å of it, since in so small a cell a further one and its images can pull the oxide's conduction band down to the Fermi level. The defect has the lowest form that a search found near its site, from starts that were built by rule or proposed by learned potentials. It's named as it was built, and its bonds show what it became. Only a few of the added and near atoms have a hole. Most near ones were picked for a bond to an added atom or for the largest change of their potential in our DFT code, so they aren't typical. The Fermi level sets its charge. Its own images are removed by that model too, with the static permittivity and a charge that is fitted to the far atoms' levels. Each binding energy is calculated as a difference from the same line in a gas. A shift uses no measured value. Against measurements, this study's HSE06 values (r²SCAN's at metals) were off on average by 0.32 eV (28.4%) in 55 shifts of atoms at interfaces or defects (with the right sign in 50 of the 51 of 0.3 eV or more), 0.33 eV (12.1%) in 16 shifts between layers (with the right sign in 16 of the 16 of 0.3 eV or more) and 0.42 eV (42% of a typical shift of 1 eV) in 38 lines counted from another element's or from a metal's Fermi level. Our marks are 25% with nine right signs in ten for each of the first two groups, and 0.5 eV for the third. By those, the first misses. Without GeO₂'s values, whose miss led us to change Ge's PAW file, the first group was 0.29 eV (26.6%) off, and the first misses. 49 more measured values have no calculated one. A measured peak's assignment to a bonding is itself often inferred, and some were measured on another shell, as Ga's and Ge's 3d. As a test of the frozen core, HSE06's shifts between gas molecules were set against all-electron ΔSCF in PySCF: Ta 4f was, in one shift, 0.02 eV (1%) too small. Each value is one atom's, in one small model, and atoms of one bonding differ by a few tenths of an eV in a glass. The core is frozen but for the hole."], "members": [{"member": "C in place of O (built at O132), 2.2 Å into the monoclinic HfO₂(001) from the electrode's outer plane at interface 1: Ta129, bonded to the added C, with bonds to four N and one C", "r²SCAN": -0.48, "LAK": -0.45, "PBEsol": -0.53}, {"member": "Cl in place of O (built at O132), 2.2 Å into the monoclinic HfO₂(001) from the electrode's outer plane at interface 1: Ta129, bonded to the added Cl, with bonds to five N and one Cl", "r²SCAN": -0.15, "LAK": -0.14, "PBEsol": -0.12}], "agreement": {"margin": 0.1, "all methods": {"on_each_member's_sign": {"agree": 2, "disagree": 0}, "on_each_pair's_order": {"agree": 1, "disagree": 0}}, "LAK against r²SCAN": {"on_each_member's_sign": {"agree": 2, "disagree": 0}, "on_each_pair's_order": {"agree": 1, "disagree": 0}, "mean_difference": 0.02, "mean_absolute_difference_as_percent_of_the_mean_size": 6.3, "mean_absolute_difference_in_changes_between_members_as_percent_of_their_mean_size": 6.1}, "PBEsol against r²SCAN": {"on_each_member's_sign": {"agree": 2, "disagree": 0}, "on_each_pair's_order": {"agree": 1, "disagree": 0}, "mean_difference": -0.01, "mean_absolute_difference_as_percent_of_the_mean_size": 12.7, "mean_absolute_difference_in_changes_between_members_as_percent_of_their_mean_size": 24.2}}}]}